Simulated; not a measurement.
{"formula": "Ti6NbIr5", "space_group": "Immm", "property": "plasma frequency and Fermi velocity", "method": {"name": "r²SCAN", "program": "The DFT code and BoltzTraP2 26.3.1", "known_error": "In our tests on 28 metals, its plasma frequencies missed the measured ones by 13% in the median and were mostly too high, most of all in the magnets Fe and FeSn, at 1.7 and 2.6 times the measured."}, "notes": ["BoltzTraP2 interpolated the bands from 1331 irreducible k-points. The sums over the Fermi surface are at 300 K, without spin–orbit coupling. The plasma frequency is Drude's, unscreened. All electrons are taken to have one mean free path λ, which isn't calculated. Correlations that make electrons heavier are left out."], "caution": "The crystal's structure or ground state is in some doubt; see the notes after the results.", "values": {"plasma_frequency_eV": 4.0, "rms_fermi_velocity_1e5_m_per_s": 4.56, "resistivity_times_mean_free_path_1e-16_ohm_m2": 14.3, "lowest_plasma_frequency_eV": 3.19, "highest_plasma_frequency_eV": 5.26, "resistivity_times_mean_free_path_along_best_axis_1e-16_ohm_m2": 8.29, "resistivity_times_mean_free_path_along_worst_axis_1e-16_ohm_m2": 23.2}, "structure": {"cell": {"a": 4.321, "b": 6.446, "c": 12.98}, "sites": [["Ti", "4g", 0, 0.2472, 0], ["Ti", "8l", 0, 0.2524, 0.3331], ["Nb", "2b", 0, 0.5, 0.5], ["Ir", "2c", 0.5, 0.5, 0], ["Ir", "4i", 0, 0, 0.1728], ["Ir", "4j", 0.5, 0, 0.3364]], "relaxed_in": "r²SCAN", "starting_structure": "a guess, made by putting other elements into another crystal's structure, and relaxing or resizing it with learned potentials"}, "ground_state": {"method": "r²SCAN", "program": "dft", "energy_above_hull_meV_per_atom": 0, "magnetic_order": "none"}, "notes_on_the_results": {"notes": ["The plasma frequency is 5.26 eV along b, 3.19 along a and 3.19 along c, with a root mean square of 4.00. On their own k-mesh, these sums have 0.44 states per eV and atom at the Fermi level.", "The resistivity times λ is 8.29 × 10⁻¹⁶ Ω m² along b, 22.0 along a and 23.2 along c, with a harmonic mean of 14.3.", "The remaining notes are on the crystal's structure and ground state.", "Learned potentials relaxed some other structures of this formula and put them higher, and DFT didn't calculate them, so one may still be lower."]}, "run_times": {"this_property": ["r²SCAN single point with band energies, 8 runs (12 atoms, 243 k-points): from 9 s (bands at 77 k-points) to 24 s (bands at 666 k-points) on 16 vCPUs (AMD EPYC), summing to 2.4 min.", "BoltzTraP2, band interpolation and Boltzmann transport, 4 runs (12 atoms, 9 bands): from 4 s (77 irreducible k-points) to 11 s (1,331 irreducible k-points) on 4 vCPUs (Intel Xeon), summing to 25 s.", "Together these used 40 vCPU-minutes."]}}